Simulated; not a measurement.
{"formula": "Mg3Ta6O11", "space_group": "P-3m1", "property": "phonon spectrum", "method": {"name": "harmonic phonons by finite displacements in r²SCAN", "program": "The DFT code for the forces and phonopy 4.13 for the interpolation, with our own scripts for the force constants and sums", "known_error": "In our tests of r²SCAN on insulators without moments, the highest optical frequency at Γ, without any longitudinal shift, was typically 1.3% from the measured one (91 crystals) and the entropy at 298 K 1.2% (62), with nine in ten within about 6 and 4%, but one soft polar mode was 30% too low."}, "notes": ["The force constants are from frozen waves at 4 distinct wavevectors, on a superlattice that is at least 12 Å across.", "The LO–TO splitting is from Born charges and ε∞ found by perturbation theory with r²SCAN.", "The optical frequencies at Γ are without the shift of the longitudinal modes.", "The sums over the modes are given whether or not the crystal survives to each temperature, and leave out anharmonicity and thermal expansion.", "An instability between the calculated wavevectors could be missed, as could a weak one to a uniform strain.", "The Debye temperature is that of a Debye spectrum with the same mean frequency, and can lie far from the usual one, which rests on the sound waves.", "The dispersion's lines are in the reciprocal axes of the conventional cell, and run from Γ up to the wave that doubles the primitive cell. A point with * is interpolated, which is least sure for the lowest branches, and can make a real mode imaginary. At ζ = 0 the longitudinal modes have their shift for that direction.", "The values leave out spin–orbit coupling.", "The remaining notes are on the crystal's structure and ground state.", "With spin–orbit coupling a gap in r²SCAN is usually too narrow, so it needn't be nearer the real one than the gap without."], "structure": {"cell": {"a": 6.043, "c": 7.466}, "sites": [["Mg", "1a", 0, 0, 0], ["Mg", "2d", "1/3", "2/3", 0.0744], ["Ta", "6i", 0.1532, 0.8468, 0.6519], ["O", "2d", "1/3", "2/3", 0.8091], ["O", "3f", 0.5, 0, 0.5], ["O", "6i", 0.1563, 0.8437, 0.1725]], "relaxed_in": "r²SCAN", "starting_structure": "a guess, made by putting other elements into another crystal's structure, and relaxing or resizing it with learned potentials"}, "values": {"has_imaginary_modes": false, "highest_frequency_cm-1": 728, "optical_frequencies_at_gamma_cm-1": [116, 124, 124, 152, 169, 169, 173, 173, 210, 210, 223, 223, 224, 224, 228, 236, 270, 275, 275, 296, 297, 297, 310, 347, 353, 353, 360, 360, 376, 376, 381, 390, 403, 403, 404, 404, 406, 435, 438, 438, 472, 472, 479, 479, 487, 495, 538, 550, 558, 585, 585, 597, 597, 610, 610, 630, 699], "highest_longitudinal_frequency_at_gamma_cm-1": 726, "frequencies_at_zone_boundary_cm-1": {"A": [48, 48, 101, 103, 103, 118, 151, 168, 168, 181, 181, 195, 213, 213, 223, 223, 227, 227, 234, 262, 273, 273, 291, 291, 296, 334, 343, 356, 356, 365, 365, 368, 368, 383, 388, 400, 400, 403, 408, 408, 439, 439, 470, 470, 478, 478, 489, 491, 500, 540, 558, 577, 577, 577, 607, 607, 609, 609, 696, 728], "M": [85, 85, 102, 118, 125, 147, 167, 168, 170, 182, 183, 186, 188, 219, 220, 220, 225, 235, 261, 262, 268, 287, 293, 295, 301, 302, 318, 333, 348, 359, 374, 374, 381, 382, 394, 400, 404, 404, 414, 427, 427, 431, 436, 460, 472, 484, 495, 502, 513, 529, 532, 533, 579, 589, 605, 606, 623, 636, 667, 717], "L": [93, 98, 103, 104, 109, 133, 165, 168, 169, 182, 190, 197, 198, 216, 220, 222, 230, 234, 253, 255, 275, 281, 281, 297, 301, 312, 324, 330, 344, 365, 368, 374, 384, 384, 386, 392, 395, 404, 404, 427, 445, 445, 447, 452, 453, 480, 486, 506, 513, 529, 534, 545, 568, 575, 596, 613, 629, 646, 667, 718]}, "dispersion_cm-1": {"(ζ, 0, 0)": {"ζ = 0": [0, 0, 0, 116, 124, 124, 152, 169, 169, 173, 173, 210, 210, 223, 223, 224, 225, 228, 236, 270, 275, 279, 296, 297, 297, 310, 347, 353, 354, 360, 360, 376, 381, 390, 399, 403, 403, 404, 406, 422, 435, 438, 444, 472, 472, 479, 487, 490, 495, 538, 550, 558, 585, 593, 597, 597, 610, 630, 699, 699], "ζ = 1/4*": [49, 52, 94, 112, 125, 127, 157, 168, 170, 173, 175, 205, 210, 216, 219, 223, 224, 236, 249, 265, 274, 280, 291, 293, 300, 308, 332, 343, 349, 360, 371, 373, 387, 389, 394, 397, 402, 406, 417, 417, 434, 435, 436, 463, 472, 480, 490, 499, 506, 536, 538, 543, 583, 590, 603, 606, 614, 631, 677, 714], "ζ = 1/2": [85, 85, 102, 118, 125, 147, 167, 168, 170, 182, 183, 186, 188, 219, 220, 220, 225, 235, 261, 262, 268, 287, 293, 295, 301, 302, 318, 333, 348, 359, 374, 374, 381, 382, 394, 400, 404, 404, 414, 427, 427, 431, 436, 460, 472, 484, 495, 502, 513, 529, 532, 533, 579, 589, 605, 606, 623, 636, 667, 717]}, "(ζ, ζ, 0)": {"ζ = 0": [0, 0, 0, 116, 124, 124, 152, 169, 169, 173, 173, 210, 210, 223, 223, 224, 225, 228, 236, 270, 275, 279, 296, 297, 297, 310, 347, 353, 354, 360, 360, 376, 381, 390, 399, 403, 403, 404, 406, 422, 435, 438, 444, 472, 472, 479, 487, 490, 495, 538, 550, 558, 585, 593, 597, 597, 610, 630, 699, 699], "ζ = 1/3*": [86, 106, 117, 117, 125, 125, 168, 168, 173, 175, 175, 206, 206, 208, 222, 223, 223, 244, 244, 250, 259, 288, 298, 298, 311, 311, 311, 338, 338, 349, 380, 380, 384, 391, 391, 393, 405, 410, 410, 423, 423, 434, 441, 466, 466, 471, 501, 501, 519, 528, 528, 560, 560, 580, 603, 613, 613, 657, 657, 711], "ζ = 1/2": [85, 85, 102, 118, 125, 147, 167, 168, 170, 182, 183, 186, 188, 219, 220, 220, 225, 235, 261, 262, 268, 287, 293, 295, 301, 302, 318, 333, 348, 359, 374, 374, 381, 382, 394, 400, 404, 404, 414, 427, 427, 431, 436, 460, 472, 484, 495, 502, 513, 529, 532, 533, 579, 589, 605, 606, 623, 636, 667, 717]}, "(0, 0, ζ)": {"ζ = 0": [0, 0, 0, 116, 124, 124, 152, 169, 169, 173, 173, 210, 210, 223, 223, 224, 224, 228, 237, 270, 275, 275, 297, 297, 306, 310, 347, 353, 353, 360, 360, 376, 376, 381, 390, 403, 403, 404, 404, 406, 438, 438, 472, 472, 479, 479, 487, 493, 497, 538, 558, 579, 585, 585, 597, 597, 610, 610, 699, 726], "ζ = 1/4*": [32, 32, 65, 114, 114, 117, 151, 169, 169, 177, 177, 212, 212, 214, 221, 221, 226, 226, 236, 263, 274, 274, 294, 294, 302, 320, 348, 355, 355, 361, 361, 373, 373, 382, 389, 402, 402, 405, 406, 406, 438, 438, 471, 471, 478, 478, 488, 493, 498, 539, 558, 578, 580, 580, 602, 602, 610, 610, 697, 727], "ζ = 1/2": [48, 48, 101, 103, 103, 118, 151, 168, 168, 181, 181, 195, 213, 213, 223, 223, 227, 227, 234, 262, 273, 273, 291, 291, 296, 334, 343, 356, 356, 365, 365, 368, 368, 383, 388, 400, 400, 403, 408, 408, 439, 439, 470, 470, 478, 478, 489, 491, 500, 540, 558, 577, 577, 577, 607, 607, 609, 609, 696, 728]}}, "density_of_states": {"bin_width_cm-1": 40, "percent_of_modes": [0, 2, 6, 3, 9, 10, 6, 7, 6, 12, 8, 7, 5, 5, 4, 5, 2, 2, 0]}, "mean_frequency_cm-1": 357, "mean_frequency_by_element_cm-1": {"Mg": 338, "Ta": 188, "O": 454}, "debye_temperature_of_the_mean_frequency_K": 685, "widest_gap_cm-1": 0, "zero_point_energy_meV_per_atom": 66.4, "vibrational_free_energy_meV_per_atom": {"50 K": 66, "100 K": 65, "200 K": 58, "298 K": 43, "600 K": -39, "1000 K": -203}, "vibrational_entropy_J_per_K_mol_atoms": {"50 K": 0.8, "100 K": 3.6, "200 K": 11.0, "298 K": 17.9, "600 K": 33.0, "1000 K": 45.1}, "isochoric_heat_capacity_J_per_K_mol_atoms": {"50 K": 2.0, "100 K": 6.8, "200 K": 15.0, "298 K": 19.2, "600 K": 23.2, "1000 K": 24.3}, "isochoric_specific_heat_at_298_K_J_per_g_K": 0.288, "mean_on_site_force_constant_N_per_m": {"Mg": 179, "Ta": 454, "O": 210}, "rms_displacement_along_one_axis_at_298_K_Å": {"Mg": 0.068, "Ta": 0.048, "O": 0.067}, "rms_displacement_along_one_axis_at_0_K_Å": {"Mg": 0.048, "Ta": 0.025, "O": 0.051}, "rms_displacement_by_axis_at_298_K_Å": {"Mg": {"c": 0.063, "perpendicular to c": 0.07}, "Ta": {"c": 0.049, "perpendicular to c": 0.048}, "O": {"c": 0.067, "perpendicular to c": 0.068}}}, "ground_state": {"method": "r²SCAN", "program": "dft", "energy_above_hull_meV_per_atom": 6, "magnetic_order": "none"}, "notes_on_the_results": {"notes": ["The zone's boundary is listed only where a wave doubles the cell. The softest mode there has 88% of its kinetic energy on Ta and 10% on O, and moves the atoms mostly perpendicular to c.", "The spectrum has no gap wider than 6 cm⁻¹.", "The remaining notes are on the crystal's structure and ground state.", "At its size, the gap in r²SCAN is typically 20 to 40% too narrow, by our tests, and can be under half the real one."]}, "run_times": {"this_property": ["r²SCAN single point (20 atoms, 288 k-points): 26 s on 4 vCPUs (AMD EPYC).", "r²SCAN single point, 63 runs: from 30 s (20 atoms, 288 k-points) to 1.9 min (40 atoms, 144 k-points) on 16 vCPUs (AMD EPYC), summing to 77 min.", "r²SCAN DFPT permittivity and Born charges with their ground state (20 atoms, 5×5×5 k-mesh, further k-points of its own for the field's response): 20 s on 16 vCPUs (AMD EPYC).", "phonopy, phonon spectrum and thermal properties from given force constants (20 atoms): 5 s on 4 vCPUs (AMD EPYC).", "phonopy, phonon density of states from given force constants (20 atoms): 3 s on 4 vCPUs (AMD EPYC).", "phonopy, phonon dispersion from given force constants (20 atoms): 2 s on 4 vCPUs (AMD EPYC).", "Together these used 21 vCPU-hours."]}}